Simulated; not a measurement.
{"material": "I4/mcm Fe₂B(001) on 4H SiC(11-20)", "family": "metals on semiconductors and insulators", "design": {"substrate": "SiC 4H", "film": "Fe2B", "fit": 1}, "method": "One abrupt interface between two stoichiometric slabs in vacuum, at 0 K, with the film strained to the substrate. Indices are on the axes of each space group's standard setting. Each crystal was relaxed beforehand in r²SCAN+rVV10 in VASP. The learned potential PET-MAD ranked its faces and endings, and with D3 chose the arrangement, and but for magnetic metals and some other magnets set the film's thinning and inner displacements and each slab's far face, which DFT holds as they are. r²SCAN+rVV10 in our DFT code (PAW, 480 eV, dipole correction) relaxed up to 6 Å on each side of the interface, and the same atoms of each slab alone, for up to three pairs of endings. The values are those of the pair with the highest work of separation less the cost of its two cuts, which is the potential's with the bare slabs' gain in DFT taken off. Band edges are those of the unstrained bulk crystals in HSE06, plus any spin–orbit shift, lined up by the atoms' potentials in each slab's middle, and followed to the interface along any field there.", "check_against_measurements": {"summary": "The barriers were compared with published measurements on 249 pairs, whatever face was measured and with a pair's two barriers related by its measured gap, and were 0.45 eV off for electrons and 0.53 for holes (root mean square), with the largest misses on wide gaps. Their differences between two substrates under one metal beat predicting none, though for electrons only narrowly without the gaps of over 5 eV, but those between two metals on one substrate didn't: they were 0.44 eV off against 0.38, though 70% of those measured at 0.2 eV or more had the right sign. The works were compared with those of 62 pairs, mostly from liquid drops on ceramics or glass and then raised by 28% (the median by which the solid metals' calculated surface energies exceed their liquids' measured surface tensions), and were 0.76 J/m² too high on average, most of all on nitrides, SiC and diamond, and their differences were worse than predicting none (1.04 against 0.54 J/m²). The dipole is unchecked. Where two metals' barriers were calculated to differ by 0.65 eV or more, the measured difference was typically a third of that, so a ranking of metals is the calculation's, and may not hold in real contacts. The 25 electron barriers that were calculated at 0.6 eV or less, with 1.5 eV or more for holes, were 0.5 eV too low on average. About a fifth of the library was added after this comparison: most of its magnets, ordered alloys and semimetals, every crystal of over 24 atoms, and those with Pr, Nd or a noble gas. Eleven electron barriers with those metals, seven of them Cr's, were then 0.77 eV off, or 0.43 without Cr on BN, which was 2.2 eV too low. Three more were stopped unfinished.", "properties": {"electron barrier": {"bar": "missed, with an error in a change of substrate of 0.63 eV, against a bar of 0.40 and 1.31 for predicting no change", "least_change_taken_as_resolved": "0.65 eV"}, "hole barrier": {"bar": "missed, with an error in a change of substrate of 0.80 eV, against a bar of 0.40 and 1.71 for predicting no change", "least_change_taken_as_resolved": "0.8 eV"}}, "failed": {"a barrier's change between two metals on one substrate": "an error of 0.44 eV, against a bar of 0.40 and 0.38 for predicting no change", "work of separation": "an error in a change of 1.04 J/m², against a bar of 0.45 and 0.54 for predicting no change"}}, "known_limit": "Against measurements of liquid metals on crystals with a gap, this method's works of separation did worse than predicting no change. They are those of ideal, clean faces, and can be many times the measured ones, above all on diamond, SiC and nitrides.", "warnings": ["Nothing tests how far the two crystals would react in time, or whether this interface could be grown. Other faces, endings or oxygen contents can give very different values."], "caution": "Some of these results are doubtful; see the notes after them.", "substrate": {"formula": "SiC", "space_group": "P6_3mc (4H)", "lattice_lengths_A": [3.074, 3.074, 10.063], "face": "(11-20)", "cells_in_the_ending": 1, "outer_planes_before_relaxing": "Si₄C₄, Si₄C₄ at 1.5 Å", "on_the_relaxed_bare_face": "each element's outermost atom lies at a depth of 0.0 Å for C and 0.2 Å for Si", "hse06_gap_eV": 3.14, "r2scan_rvv10_gap_without_spin_orbit_coupling_eV": 2.57, "spin_orbit_coupling_included": false, "bare_ionisation_energy_eV": 6.57, "bare_electron_affinity_eV": 3.43}, "film": {"formula": "Fe2B", "space_group": "I4/mcm", "lattice_lengths_A": [5.081, 5.081, 4.226], "face": "(001)", "cells_in_the_ending": 1, "outer_planes_before_relaxing": "B₂, Fe₄ at 1.1 Å, B₂ at 2.1 Å", "on_the_relaxed_bare_face": "each element's outermost atom lies at a depth of 0.0 Å for B and 0.6 Å for Fe", "note": "The lattice lengths are the unstrained crystal's, and the bare levels the strained film's.", "bare_work_function_eV": 5.5}, "fit": "2 cells of Fe₂B(001) on 1 of SiC(11-20), with [010] along [1-100], in 53.6 Å² and 168 atoms; the film is strained by +4.8% and −1.0% in the plane and −2.1% along its normal", "values": {"electron_barrier_eV": 1.27, "hole_barrier_eV": 1.87, "work_of_separation_J_per_m2": 3.8, "shortest_distance_across_A": 1.58, "interface_dipole_eV": 0.8}, "standard_errors": {}, "definitions": {"electron_barrier_eV": "The substrate's conduction edge less the Fermi level.", "hole_barrier_eV": "The Fermi level less the substrate's valence edge.", "work_of_separation_J_per_m2": "The energy to part the interface into two relaxed slabs, with the film still strained.", "shortest_distance_across_A": "The shortest distance between an atom of the substrate and one of the film.", "interface_dipole_eV": "How far joining raises the film's levels against the substrate's, from where a common vacuum level puts them."}, "search": ["the learned potential PET-MAD, with D3's dispersion, relaxed 30 placings of 3 pairs of endings, and has a work of separation of 4.49 J/m² for this one", "SiC ends, before relaxing and in one cell of its face, in Si₄C₄, Si₄C₄ at 1.5 Å", "Fe₂B ends, before relaxing and in one cell of its face, in B₂, Fe₄ at 1.1 Å, B₂ at 2.1 Å", "the potential has no spin, and was given Cr in place of Fe", "in the search, ferromagnetic Fe₂B kept its bulk's structure throughout"], "other_endings": ["in the same DFT with Fe₂B ending in B, Fe₄ at 1.1 Å, B₂ at 2.1 Å (the cut goes through a plane of B₂, and leaves it partly filled, with B), which ranks 0.64 J/m² behind: electron barrier 1.33 eV, hole barrier 1.82 eV, dipole +0.49 eV and work of separation 3.53 J/m², with a bare work function of 5.24 eV for Fe₂B and B–C nearest across (its joined cell's furthest atom, of Fe, moved 0.32 Å)", "in the same DFT with Fe₂B ending in Fe₄, B₂ at 1.1 Å, Fe₄ at 2.1 Å, which ranks 0.72 J/m² behind: electron barrier 1.43 eV, hole barrier 1.72 eV, dipole −0.18 eV and work of separation 3.84 J/m², with a bare work function of 4.68 eV for Fe₂B and Fe–C nearest across (its joined cell's furthest atom, of Fe, moved 0.23 Å)"], "bonding": "shortest distance across 1.58 Å (B–C, the film's atom first); contacts within 1.17 times their covalent radii and 0.7 Å of both atoms' shortest: B–C 7.5 per nm² at 1.58–1.63 Å, B–Si 1.9 per nm² at 2.20 Å, Fe–C 3.7 per nm² at 2.22–2.30 Å, Fe–Si 14.9 per nm² at 2.28–2.69 Å", "structure": {"cell_A": [[5.324, 0.0, 0.0], [0.0, 10.063, 0.0], [0.0, 0.0, 43.2]], "symbols": "Si Si Si Si C C C C Si Si Si Si C C C C Si Si Si Si C C C C Si Si Si Si C C C C Si Si Si Si C C C C Si Si Si Si C C C C Si Si Si Si C C C C Si Si Si Si C C C C Si Si Si Si C C C C Si Si Si Si C C C C Si Si Si Si C C C C Si Si Si Si C C C C Fe Fe Fe Fe B B Fe Fe Fe Fe B B Fe Fe Fe Fe B B Fe Fe Fe Fe B B Fe Fe Fe Fe B B Fe Fe Fe Fe B B Fe Fe Fe Fe B B Fe Fe Fe Fe B B Fe Fe Fe Fe B B Fe Fe Fe Fe B B Fe Fe Fe Fe B B Fe Fe Fe Fe B B", "substrate_atoms": 96, "positions_from_the_learned_potential_A": [[2.85, 0.12, 7.13], [2.47, 5.15, 7.13], [1.08, 2.62, 7.16], [4.24, 7.65, 7.16], [2.64, 1.85, 6.89], [2.68, 6.88, 6.89], [0.9, 4.35, 6.97], [4.42, 9.38, 6.97], [0.02, 10.05, 8.41], [5.3, 5.02, 8.4], [3.54, 2.51, 8.38], [1.78, 7.54, 8.38], [5.3, 1.87, 8.42], [0.02, 6.9, 8.42], [3.55, 4.39, 8.42], [1.77, 9.42, 8.42], [2.67, 10.06, 9.99], [2.65, 5.03, 9.99], [0.88, 2.52, 9.99], [4.44, 7.55, 9.99], [2.66, 1.89, 9.96], [2.66, 6.92, 9.96], [0.87, 4.41, 9.97], [4.45, 9.44, 9.98], [0.0, 10.06, 11.51], [5.32, 5.03, 11.51], [3.55, 2.51, 11.51], [1.78, 7.54, 11.51], [5.32, 1.88, 11.51], [0.0, 6.91, 11.51], [3.55, 4.41, 11.51], [1.78, 9.44, 11.51], [2.66, 10.06, 13.05], [2.66, 5.03, 13.05], [0.89, 2.52, 13.05], [4.44, 7.55, 13.05], [2.66, 1.88, 13.05], [2.66, 6.92, 13.05], [0.89, 4.41, 13.05], [4.44, 9.44, 13.05], [0.0, 10.06, 14.58], [0.0, 5.03, 14.58], [3.55, 2.52, 14.58], [1.77, 7.55, 14.58], [0.0, 1.88, 14.58], [0.0, 6.92, 14.58], [3.55, 4.41, 14.58], [1.77, 9.44, 14.58], [2.66, 10.06, 16.12], [2.66, 5.03, 16.12], [0.89, 2.52, 16.12], [4.44, 7.55, 16.12], [2.66, 1.88, 16.12], [2.66, 6.92, 16.12], [0.89, 4.41, 16.12], [4.44, 9.44, 16.12], [0.0, 10.06, 17.66], [0.0, 5.03, 17.66], [3.55, 2.52, 17.66], [1.77, 7.55, 17.66], [0.0, 1.88, 17.66], [0.0, 6.92, 17.66], [3.55, 4.41, 17.66], [1.77, 9.44, 17.66], [2.67, 10.06, 19.19], [2.66, 5.03, 19.19], [0.88, 2.51, 19.19], [4.44, 7.55, 19.19], [2.65, 1.88, 19.19], [2.67, 6.92, 19.18], [0.89, 4.41, 19.2], [4.44, 9.44, 19.2], [0.01, 10.06, 20.74], [5.32, 5.03, 20.73], [3.53, 2.53, 20.73], [1.79, 7.55, 20.71], [5.3, 1.88, 20.72], [0.02, 6.92, 20.71], [3.55, 4.41, 20.74], [1.79, 9.44, 20.74], [2.69, 0.03, 22.26], [2.65, 5.01, 22.28], [0.84, 2.5, 22.26], [4.45, 7.54, 22.24], [2.6, 1.9, 22.25], [2.7, 6.9, 22.21], [0.89, 4.39, 22.27], [4.46, 9.43, 22.29], [0.01, 10.04, 23.85], [0.05, 4.98, 23.85], [3.4, 2.47, 23.86], [1.93, 7.58, 23.76], [5.18, 1.87, 23.75], [0.05, 6.91, 23.72], [3.55, 4.44, 23.82], [1.9, 9.54, 23.84], [4.61, 4.49, 36.31], [1.06, 1.14, 36.31], [1.94, 3.66, 36.31], [3.72, 1.98, 36.31], [2.83, 5.33, 35.28], [0.17, 2.82, 35.28], [1.94, 1.98, 34.24], [3.72, 3.66, 34.24], [4.61, 1.14, 34.24], [1.06, 4.49, 34.24], [0.17, 2.82, 33.21], [2.83, 5.33, 33.21], [4.61, 4.49, 32.18], [1.06, 1.14, 32.18], [1.94, 3.66, 32.18], [3.72, 1.98, 32.18], [2.83, 0.3, 31.14], [0.17, 2.82, 31.14], [1.94, 1.98, 30.11], [3.72, 3.66, 30.11], [4.61, 1.14, 30.11], [1.06, 4.49, 30.11], [0.17, 2.82, 29.07], [2.83, 0.3, 29.07], [4.61, 4.49, 28.04], [1.06, 1.14, 28.04], [1.94, 3.66, 28.04], [3.72, 1.98, 28.04], [2.83, 0.3, 27.0], [0.17, 2.82, 27.0], [1.94, 1.98, 25.97], [3.72, 3.66, 25.97], [4.61, 1.14, 25.97], [1.06, 4.49, 25.97], [0.17, 2.82, 24.94], [2.83, 0.3, 24.94], [4.61, 9.52, 36.31], [1.06, 6.17, 36.31], [1.94, 8.69, 36.31], [3.72, 7.01, 36.31], [2.83, 0.3, 35.28], [0.17, 7.85, 35.28], [1.94, 7.01, 34.24], [3.72, 8.69, 34.24], [4.61, 6.17, 34.24], [1.06, 9.52, 34.24], [0.17, 7.85, 33.21], [2.83, 0.3, 33.21], [4.61, 9.52, 32.18], [1.06, 6.17, 32.18], [1.94, 8.69, 32.18], [3.72, 7.01, 32.18], [2.83, 5.33, 31.14], [0.17, 7.85, 31.14], [1.94, 7.01, 30.11], [3.72, 8.69, 30.11], [4.61, 6.17, 30.11], [1.06, 9.52, 30.11], [0.17, 7.85, 29.07], [2.83, 5.33, 29.07], [4.61, 9.52, 28.04], [1.06, 6.17, 28.04], [1.94, 8.69, 28.04], [3.72, 7.01, 28.04], [2.83, 5.33, 27.0], [0.17, 7.85, 27.0], [1.94, 7.01, 25.97], [3.72, 8.69, 25.97], [4.61, 6.17, 25.97], [1.06, 9.52, 25.97], [0.17, 7.85, 24.94], [2.83, 5.33, 24.94]], "relaxed_positions_A": [[2.85, 0.12, 7.13], [2.47, 5.15, 7.13], [1.08, 2.62, 7.16], [4.24, 7.65, 7.16], [2.64, 1.85, 6.89], [2.68, 6.88, 6.89], [0.9, 4.35, 6.97], [4.42, 9.38, 6.97], [0.02, 10.05, 8.41], [5.3, 5.02, 8.4], [3.54, 2.51, 8.38], [1.78, 7.54, 8.38], [5.3, 1.87, 8.42], [0.02, 6.9, 8.42], [3.55, 4.39, 8.42], [1.77, 9.42, 8.42], [2.67, 10.06, 9.99], [2.65, 5.03, 9.99], [0.88, 2.52, 9.99], [4.44, 7.55, 9.99], [2.66, 1.89, 9.96], [2.66, 6.92, 9.96], [0.87, 4.41, 9.97], [4.45, 9.44, 9.98], [0.0, 10.06, 11.51], [5.32, 5.03, 11.51], [3.55, 2.51, 11.51], [1.78, 7.54, 11.51], [5.32, 1.88, 11.51], [0.0, 6.91, 11.51], [3.55, 4.41, 11.51], [1.78, 9.44, 11.51], [2.66, 10.06, 13.05], [2.66, 5.03, 13.05], [0.89, 2.52, 13.05], [4.44, 7.55, 13.05], [2.66, 1.88, 13.05], [2.66, 6.92, 13.05], [0.89, 4.41, 13.05], [4.44, 9.44, 13.05], [0.0, 10.06, 14.58], [0.0, 5.03, 14.58], [3.55, 2.52, 14.58], [1.77, 7.55, 14.58], [0.0, 1.88, 14.58], [0.0, 6.92, 14.58], [3.55, 4.41, 14.58], [1.77, 9.44, 14.58], [2.66, 10.06, 16.12], [2.66, 5.03, 16.12], [0.89, 2.52, 16.12], [4.44, 7.55, 16.12], [2.66, 1.88, 16.12], [2.66, 6.92, 16.12], [0.89, 4.41, 16.12], [4.44, 9.44, 16.12], [0.0, 10.06, 17.66], [0.0, 5.03, 17.66], [3.55, 2.52, 17.66], [1.77, 7.55, 17.66], [0.0, 1.88, 17.66], [0.0, 6.92, 17.66], [3.55, 4.41, 17.66], [1.77, 9.44, 17.66], [2.66, 10.08, 19.2], [2.66, 5.05, 19.2], [0.88, 2.53, 19.19], [4.45, 7.56, 19.2], [2.66, 1.9, 19.2], [2.67, 6.93, 19.2], [0.89, 4.42, 19.2], [4.44, 9.45, 19.2], [0.01, 10.09, 20.74], [5.33, 5.06, 20.74], [3.54, 2.55, 20.73], [1.79, 7.57, 20.74], [5.31, 1.91, 20.73], [0.02, 6.95, 20.73], [3.56, 4.44, 20.74], [1.78, 9.47, 20.74], [2.67, 0.06, 22.26], [2.67, 5.07, 22.27], [0.86, 2.57, 22.24], [4.46, 7.59, 22.27], [2.62, 1.93, 22.26], [2.71, 6.95, 22.26], [0.9, 4.44, 22.27], [4.45, 9.49, 22.29], [0.03, 10.15, 23.79], [0.08, 5.05, 23.87], [3.45, 2.57, 23.82], [1.89, 7.58, 23.83], [5.25, 1.99, 23.76], [0.07, 6.97, 23.74], [3.54, 4.52, 23.84], [1.84, 9.53, 23.82], [4.6, 4.4, 36.29], [1.06, 1.05, 36.29], [1.94, 3.57, 36.29], [3.72, 1.89, 36.29], [2.83, 5.24, 35.25], [0.17, 2.73, 35.25], [1.94, 1.89, 34.22], [3.72, 3.57, 34.22], [4.6, 1.05, 34.22], [1.06, 4.4, 34.22], [0.17, 2.73, 33.19], [2.83, 5.24, 33.19], [4.6, 4.4, 32.15], [1.06, 1.05, 32.15], [1.94, 3.57, 32.15], [3.72, 1.89, 32.15], [2.83, 0.21, 31.12], [0.17, 2.73, 31.12], [1.94, 1.89, 30.08], [3.72, 3.57, 30.08], [4.6, 1.05, 30.08], [1.06, 4.4, 30.08], [0.17, 2.72, 29.05], [2.82, 0.22, 29.05], [4.59, 4.4, 28.02], [1.06, 1.04, 27.96], [1.93, 3.54, 28.0], [3.74, 1.88, 27.98], [2.8, 0.2, 26.92], [0.16, 2.72, 26.91], [1.99, 1.92, 25.89], [3.71, 3.61, 25.95], [4.49, 1.06, 25.78], [1.04, 4.43, 25.92], [0.31, 2.81, 25.05], [2.69, 0.16, 25.01], [4.6, 9.43, 36.29], [1.06, 6.08, 36.29], [1.94, 8.6, 36.29], [3.72, 6.92, 36.29], [2.83, 0.21, 35.25], [0.17, 7.76, 35.25], [1.94, 6.92, 34.22], [3.72, 8.6, 34.22], [4.6, 6.08, 34.22], [1.06, 9.43, 34.22], [0.17, 7.76, 33.19], [2.83, 0.21, 33.19], [4.6, 9.43, 32.15], [1.06, 6.08, 32.15], [1.94, 8.6, 32.15], [3.72, 6.92, 32.15], [2.83, 5.24, 31.12], [0.17, 7.76, 31.12], [1.94, 6.92, 30.08], [3.72, 8.6, 30.08], [4.6, 6.08, 30.08], [1.06, 9.43, 30.08], [0.17, 7.76, 29.04], [2.83, 5.24, 29.06], [4.59, 9.46, 27.99], [1.06, 6.06, 28.04], [1.92, 8.6, 28.0], [3.72, 6.94, 28.04], [2.79, 5.23, 26.98], [0.21, 7.73, 26.99], [2.04, 6.95, 26.01], [3.77, 8.62, 25.91], [4.56, 6.07, 26.04], [1.01, 9.4, 25.88], [0.16, 7.64, 25.18], [2.72, 5.25, 25.04]], "largest_force_eV_per_A": 0.062}, "notes_on_the_results": {"warnings": ["The pairs of endings don't all have the same shares of the elements at their interfaces. Between those that differ, the true order depends on the elements' chemical potentials, which the ranking leaves out."]}, "run_times": ["structure search with the learned potential PET-MAD and D3 (168 atoms): 455 s on 16 vCPUs (AMD EPYC).", "r²SCAN+rVV10 potentials and edges of a bulk crystal in our DFT code (8 atoms): 9 s on 16 vCPUs (AMD EPYC).", "HSE06 band edges of a bulk crystal in our DFT code (8 atoms): 6 s on 16 vCPUs (AMD EPYC).", "r²SCAN+rVV10 relaxation of a slab in our DFT code, 7 runs (72 to 168 atoms): 37 to 1,692 s each on 16 vCPUs (AMD EPYC, Intel Xeon).", "r²SCAN+rVV10 single point of a slab in our DFT code, 3 runs (168 atoms): 293 to 436 s each on 60 vCPUs (AMD EPYC, Intel Xeon).", "r²SCAN+rVV10 single point of a slab in our DFT code, 4 runs (72 to 96 atoms): 39 to 121 s each on 16 vCPUs (AMD EPYC).", "HSE06 band edges of SiC, at listed points and over the zone, in our DFT code (8 atoms): 7 s on 16 vCPUs (AMD EPYC)."]}